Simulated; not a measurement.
{"formula": "SrCaBiCmO6", "space_group": "P-1", "property": "magnetic ground state among collinear orders", "method": {"name": "r²SCAN", "program": "dft", "known_error": "On compounds of Ce, Yb and the actinides in our tests, it told rightly whether a magnet has a net moment or is an antiferromagnet in 29 of 41, and gave moments to 30 of 43 that have no magnetic order."}, "notes": ["The moments are spins alone, and a site's is that within a sphere whose radius is about 0.4 of its atom's shortest bond.", "A label such as Cm1 counts that element's sites, in the structure's order.", "The values with spin–orbit coupling rest on a further run, with no atom moved and the spins started along c. All the others leave it out.", "Nearly all the compounds of Cm from which the hull is built are copies of like elements' compounds, so a missing competing phase is likelier than usual.", "The ground state's band edges weren't searched for again with spin–orbit coupling, so its gap with that may be too wide. The ground state's two gaps alone don't show whether spin–orbit coupling has inverted the bands.", "The gap in r²SCAN is typically 20 to 30% too narrow, by our tests.", "With spin–orbit coupling a gap in r²SCAN is usually too narrow, unless the bands are inverted, so it needn't be nearer the real one than the gap without."], "caution": "Some of these results are doubtful; see the notes after them.", "values": {"magnetic_order": "antiferromagnetic", "kind_of_order_is_decided_in_this_method": true, "net_moment_μB_per_formula_unit": 0.0, "site_moments_μB": {"Cm1": [6.26, -6.26], "Cm2": [6.29, -6.29]}, "with_spin_orbit": {"sizes_of_spin_moments_μB": {"Cm": 6.08}}, "without_it_on_the_same_k_points": {"sizes_of_spin_moments_μB": {"Cm": 6.28}}, "list_of_orders": [{"order": "the ground state's order (spins opposed in all of the Cm1–Cm1 pairs at 5.84 Å, all of the Cm2–Cm2 pairs at 5.84 Å, half of the Cm1–Cm2 pairs at 5.95 Å and all of the Cm1–Cm1 pairs at 6.05 Å)", "energy_meV_per_magnetic_atom": -7.9}, {"order": "spins opposed in none of the Cm1–Cm1 pairs at 5.84 Å, all of the Cm2–Cm2 pairs at 5.84 Å, half of the Cm1–Cm2 pairs at 5.95 Å and all of the Cm1–Cm1 pairs at 6.05 Å", "energy_meV_per_magnetic_atom": -7.3}, {"order": "spins opposed in none of the Cm1–Cm1 pairs at 5.84 Å, none of the Cm2–Cm2 pairs at 5.84 Å, half of the Cm1–Cm2 pairs at 5.95 Å and all of the Cm1–Cm1 pairs at 6.05 Å", "energy_meV_per_magnetic_atom": -6.7}, {"order": "parallel spins", "energy_meV_per_magnetic_atom": 0}]}, "structure": {"cell": {"a": 5.844, "b": 6.054, "c": 8.418, "alpha": 90.05, "beta": 89.82, "gamma": 89.89}, "sites": [["Sr", "2i", 0.0112, 0.5529, 0.7482], ["Ca", "2i", 0.4855, 0.0489, 0.7512], ["Bi", "1a", 0, 0, 0], ["Bi", "1h", 0.5, 0.5, 0.5], ["Cm", "1b", 0, 0, 0.5], ["Cm", "1e", 0.5, 0.5, 0], ["O", "2i", 0.125, 0.0382, 0.2365], ["O", "2i", 0.1839, 0.2878, 0.9406], ["O", "2i", 0.2038, 0.3143, 0.5464], ["O", "2i", 0.2927, 0.814, 0.9354], ["O", "2i", 0.3224, 0.7942, 0.5684], ["O", "2i", 0.3992, 0.566, 0.2627]], "relaxed_in": "r²SCAN", "starting_structure": "a guess, made by putting other elements into another crystal's structure, with its cell estimated from like compounds, by learned potentials and a fit to DFT's volumes"}, "ground_state": {"method": "r²SCAN", "program": "dft", "energy_above_hull_meV_per_atom": 17}, "notes_on_the_results": {"notes": ["By their coarse meshes of k-points, the list's energies can be several meV off.", "Spins are opposed in all of the Cm1–Cm1 pairs at 5.84 Å and in all of the Cm2–Cm2 pairs at 5.84 Å. The spins form (111) layers 1.9 Å apart, two up and two down.", "This is the lowest state found from 13 collinear starts. The list's distances and energies, per Cm, are from rougher runs with fewer k-points, on the structure relaxed from parallel spins. With the full k-points, and relaxed only where that promised a gain, this state lies 7.6 meV per Cm below parallel spins. Relaxing this order promised next to no gain, so its structure is the one to which the parallel start relaxed. The list leaves out further states, from −6.6 up."]}}